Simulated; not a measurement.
{"material": "Pm-3m LaPd₃(110) on Ia-3d Y₃Al₅O₁₂(110)", "family": "metals on semiconductors and insulators", "design": {"substrate": "Y3Al5O12", "film": "LaPd3", "fit": 1}, "method": "One abrupt interface between two stoichiometric slabs in vacuum, at 0 K, with the film strained to the substrate. Indices are on the axes of each space group's standard setting. Each crystal was relaxed beforehand in r²SCAN+rVV10 in VASP. The learned potential PET-MAD ranked its faces and endings, and with D3 chose the arrangement, and but for magnetic metals and some other magnets set the film's thinning and inner displacements and each slab's far face, which DFT holds as they are. r²SCAN+rVV10 in our DFT code (PAW, 480 eV, dipole correction) relaxed up to 6 Å on each side of the interface, and the same atoms of each slab alone, for up to three pairs of endings. The values are those of the pair with the highest work of separation less the cost of its two cuts, which is the potential's less what the bare slabs gain in DFT. That pair's bare substrate is then looked up in a table, made once beforehand, of the slabs that this library's calculations relaxed for the same cut of that face. The lowest in the same cell and on the same k-mesh is taken, unless one on another mesh, or in a smaller cell that tiles this one, is clearly lower. Any with more paired anions is passed over. The table's slab is run as it stands, in this cell and on this k-mesh, and here it's 0.26 J/m² lower than the search's own. So the work of separation, the substrate's bare levels and the dipole are that slab's. The bare film is the search's own, and may not be its lowest. The field that carries the joined cell's band edges to the interface is still fitted with the search's own slab. Band edges are those of the unstrained bulk crystals in HSE06, plus any spin–orbit shift, lined up by the atoms' potentials in each slab's middle, and followed to the interface along any field there. The spin–orbit shifts of Y₃Al₅O₁₂ are from r²SCAN in VASP.", "check_against_measurements": {"summary": "The barriers were compared with published measurements on 249 pairs, whatever face was measured and with a pair's two barriers related by its measured gap, and were 0.45 eV off for electrons and 0.53 for holes (root mean square), with the largest misses on wide gaps. Their differences between two substrates under one metal beat predicting none, though for electrons only narrowly without the gaps of over 5 eV, but those between two metals on one substrate didn't: they were 0.44 eV off against 0.38, though 70% of those measured at 0.2 eV or more had the right sign. The works were compared with those of 62 pairs, mostly from liquid drops on ceramics or glass and then raised by 28% (the median by which the solid metals' calculated surface energies exceed their liquids' measured surface tensions), and were 0.76 J/m² too high on average, most of all on nitrides, SiC and diamond, and their differences were worse than predicting none (1.04 against 0.54 J/m²). The dipole is unchecked. Where two metals' barriers were calculated to differ by 0.65 eV or more, the measured difference was typically a third of that, so a ranking of metals is the calculation's, and may not hold in real contacts. The 25 electron barriers that were calculated at 0.6 eV or less, with 1.5 eV or more for holes, were 0.5 eV too low on average. About a fifth of the library was added after this comparison: most of its magnets, ordered alloys and semimetals, every crystal of over 24 atoms, and those with Pr, Nd or a noble gas. Eleven electron barriers with those metals, seven of them Cr's, were then 0.77 eV off, or 0.43 without Cr on BN, which was 2.2 eV too low. Three more were stopped unfinished.", "properties": {"electron barrier": {"bar": "missed, with an error in a change of substrate of 0.63 eV, against a bar of 0.40 and 1.31 for predicting no change", "least_change_taken_as_resolved": "0.65 eV"}, "hole barrier": {"bar": "missed, with an error in a change of substrate of 0.80 eV, against a bar of 0.40 and 1.71 for predicting no change", "least_change_taken_as_resolved": "0.8 eV"}}, "failed": {"a barrier's change between two metals on one substrate": "an error of 0.44 eV, against a bar of 0.40 and 0.38 for predicting no change", "work of separation": "an error in a change of 1.04 J/m², against a bar of 0.45 and 0.54 for predicting no change"}}, "known_limit": "Against measurements of liquid metals on crystals with a gap, this method's works of separation did worse than predicting no change. They are those of ideal, clean faces, and can be many times the measured ones, above all on diamond, SiC and nitrides.", "warnings": ["Only those faces of Y₃Al₅O₁₂ that have small cells were tried, so it may have one of lower energy.", "Nothing tests how far the two crystals would react in time, or whether this interface could be grown. Other faces, endings or oxygen contents can give very different values."], "caution": "Some of these results are doubtful; see the notes after them.", "substrate": {"formula": "Y3Al5O12", "space_group": "Ia-3d", "lattice_lengths_A": [11.98, 11.98, 11.98], "face": "(110)", "cells_in_the_ending": 1, "outer_planes_before_relaxing": "O, YAl at 0.4 Å, O₃ at 1.0 Å, Y₂Al₂O₄ at 1.6 Å (the cut goes through a plane of O₄, and leaves it partly filled, with O)", "on_the_relaxed_bare_face": "each element's outermost atom lies at a depth of 0.0 Å for O, 0.6 Å for Y and 0.7 Å for Al", "hse06_gap_eV": 6.25, "r2scan_rvv10_gap_without_spin_orbit_coupling_eV": 5.06, "spin_orbit_coupling_included": true, "bare_ionisation_energy_eV": 7.45, "bare_electron_affinity_eV": 1.2}, "film": {"formula": "LaPd3", "space_group": "Pm-3m", "lattice_lengths_A": [4.184, 4.184, 4.184], "face": "(110)", "cells_in_the_ending": 1, "outer_planes_before_relaxing": "Pd, LaPd at 1.5 Å, Pd₂ at 3.0 Å (the cut goes through a plane of Pd₂, and leaves it partly filled, with Pd)", "on_the_relaxed_bare_face": "each element's outermost atom lies at a depth of 0.0 Å for Pd and 0.9 Å for La", "note": "The lattice lengths are the unstrained crystal's, and the bare levels the strained film's.", "bare_work_function_eV": 3.52}, "fit": "4 cells of LaPd₃(110) on 1 of Y₃Al₅O₁₂(110), with [1-12] along [1-1-1], in 101.5 Å² and 264 atoms; the film is strained by +1.2% and +1.2% in the plane and −0.8% along its normal", "values": {"electron_barrier_eV": null, "hole_barrier_eV": null, "work_of_separation_J_per_m2": null, "shortest_distance_across_A": null, "interface_dipole_eV": null}, "standard_errors": {}, "definitions": {"electron_barrier_eV": "The substrate's conduction edge less the Fermi level.", "hole_barrier_eV": "The Fermi level less the substrate's valence edge.", "work_of_separation_J_per_m2": "The energy to part the interface into two relaxed slabs, with the film still strained.", "shortest_distance_across_A": "The shortest distance between an atom of the substrate and one of the film.", "interface_dipole_eV": "How far joining raises the film's levels against the substrate's, from where a common vacuum level puts them."}, "search": ["Y₃Al₅O₁₂ ends, before relaxing and in one cell of its face, in O, YAl at 0.4 Å, O₃ at 1.0 Å, Y₂Al₂O₄ at 1.6 Å (the cut goes through a plane of O₄, and leaves it partly filled, with O)", "LaPd₃ ends, before relaxing and in one cell of its face, in Pd, LaPd at 1.5 Å, Pd₂ at 3.0 Å (the cut goes through a plane of Pd₂, and leaves it partly filled, with Pd)"], "other_endings": null, "bonding": null, "structure": {"cell_A": [[10.375, 0.0, 0.0], [-3.458, 9.782, 0.0], [0.0, 0.0, 46.08]], "symbols": "O Y Al O O O Y Y Al Al O O O O O O O O Al Al Al Al O O O O O O O O Y Y Al Al O O O O Y Y Al Al O O O O Y Y Al Al O O O O O O O O Al Al Al Al O O O O O O O O Y Y Al Al O O O O Y Y Al Al O O O O Y Y Al Al O O O O O O O O Al Al Al Al O O O O O O O O Y Y Al Al O O O O Y Y Al Al O O O O Y Y Al Al O O O O O O O O Al Al Al Al O O O O O O O O Y Y Al Al O O O O Y Y Al Al O O O O Y Y Al Al O O O O O O O O Al Al Al Al O O O O O O O O Y Y Al Al O O O Y Al O Pd La Pd Pd Pd La Pd Pd Pd La Pd Pd Pd La Pd Pd Pd La Pd Pd Pd La Pd Pd Pd La Pd Pd Pd La Pd Pd Pd La Pd Pd Pd La Pd Pd Pd La Pd Pd Pd La Pd Pd Pd La Pd Pd Pd La Pd Pd Pd La Pd Pd Pd La Pd Pd", "substrate_atoms": 200, "positions_from_the_learned_potential_A": [[2.89, 2.3, 6.53], [6.27, 4.74, 6.89], [4.39, 2.21, 7.3], [6.03, 1.92, 6.63], [2.37, 5.06, 7.31], [-0.4, 4.88, 7.24], [1.13, 3.18, 7.4], [0.95, 6.58, 7.73], [4.17, 7.96, 7.93], [7.53, 1.71, 7.62], [9.15, 1.07, 7.53], [2.61, 8.51, 7.64], [7.46, 6.0, 7.98], [4.8, 3.78, 8.06], [4.73, 6.34, 7.87], [7.62, 3.45, 8.07], [0.26, 8.62, 8.6], [1.24, 1.22, 8.61], [10.16, 0.24, 8.82], [-1.57, 4.86, 8.66], [3.47, 4.93, 8.74], [1.76, 9.61, 8.86], [6.73, 1.01, 9.08], [5.3, 8.72, 8.99], [2.34, 3.56, 9.43], [-0.52, 6.25, 9.49], [-0.54, 3.62, 9.62], [2.37, 6.26, 9.59], [-2.57, 8.49, 9.68], [4.19, 1.4, 9.09], [6.21, 6.73, 9.72], [6.19, 3.14, 9.88], [2.49, 1.82, 9.65], [-0.86, 7.96, 9.75], [4.67, 4.9, 10.3], [7.5, 4.93, 10.33], [2.14, 9.02, 10.55], [9.82, 0.8, 10.53], [0.88, 4.87, 10.84], [7.76, 0.02, 10.97], [2.6, 7.35, 10.94], [9.49, 2.49, 10.89], [4.29, 7.56, 11.35], [7.8, 2.3, 11.36], [-0.49, 8.42, 11.47], [2.28, 1.38, 11.38], [4.28, 0.58, 11.98], [-2.61, 9.16, 11.9], [7.79, 5.51, 11.95], [4.31, 4.3, 11.91], [5.27, 2.79, 11.94], [6.8, 6.98, 11.97], [0.14, 3.12, 12.17], [1.59, 6.66, 12.17], [-0.89, 5.78, 12.32], [2.62, 4.0, 12.32], [5.65, 9.19, 12.84], [6.45, 0.59, 12.84], [6.92, 2.45, 13.01], [1.73, 2.45, 13.01], [5.19, 7.34, 13.01], [-0.0, 7.34, 13.01], [4.72, 5.48, 13.17], [7.38, 4.3, 13.17], [0.89, 8.89, 13.69], [0.84, 0.89, 13.69], [3.32, 1.77, 13.84], [-1.59, 8.01, 13.84], [8.51, 2.06, 14.01], [3.6, 7.72, 14.01], [-0.86, 4.28, 14.06], [2.59, 5.5, 14.06], [2.59, 9.17, 14.06], [9.51, 0.61, 14.06], [0.47, 6.26, 14.53], [1.26, 3.52, 14.53], [6.08, 7.16, 14.69], [6.02, 2.62, 14.69], [2.59, -0.0, 15.12], [6.05, 4.89, 15.12], [7.78, 7.34, 15.12], [4.32, 2.45, 15.12], [8.18, 5.67, 15.55], [3.92, 4.11, 15.55], [9.21, 0.08, 15.72], [2.9, 9.7, 15.72], [4.32, 7.95, 16.18], [7.78, 1.83, 16.18], [0.86, 3.06, 16.18], [0.86, 6.72, 16.18], [2.57, 6.26, 16.24], [-0.84, 3.52, 16.24], [4.02, 1.28, 16.41], [-2.29, 8.51, 16.41], [1.17, 1.36, 16.55], [0.56, 8.42, 16.55], [7.05, 3.83, 17.07], [5.05, 5.95, 17.07], [3.46, 4.89, 17.24], [5.19, -0.0, 17.24], [0.0, 0.0, 17.24], [-1.73, 4.89, 17.24], [-0.14, 5.95, 17.41], [1.87, 3.83, 17.41], [5.75, 8.42, 17.93], [6.35, 1.36, 17.93], [2.9, 8.51, 18.07], [9.21, 1.28, 18.07], [4.35, 3.52, 18.24], [7.75, 6.26, 18.24], [2.59, 1.83, 18.3], [-0.86, 7.95, 18.3], [6.05, 6.72, 18.3], [6.05, 3.06, 18.3], [-2.29, 9.7, 18.76], [4.02, 0.08, 18.76], [-1.26, 4.11, 18.93], [2.99, 5.67, 18.93], [4.32, 9.78, 19.36], [0.86, 4.89, 19.36], [-0.86, 2.45, 19.36], [2.59, 7.34, 19.36], [0.84, 2.62, 19.79], [0.89, 7.16, 19.79], [6.45, 3.52, 19.96], [5.65, 6.26, 19.96], [7.78, 5.5, 20.42], [4.32, 4.28, 20.42], [4.32, 0.61, 20.42], [-2.59, 9.17, 20.42], [-1.59, 7.72, 20.48], [3.32, 2.06, 20.48], [3.6, 8.01, 20.64], [8.51, 1.77, 20.64], [6.02, 0.89, 20.79], [6.08, 8.89, 20.79], [2.2, 4.3, 21.31], [-0.47, 5.48, 21.31], [-0.0, 7.34, 21.48], [5.19, 7.34, 21.48], [1.73, 2.45, 21.48], [6.92, 2.45, 21.48], [1.26, 0.59, 21.64], [0.47, 9.19, 21.64], [7.81, 4.0, 22.17], [4.29, 5.79, 22.16], [6.79, 6.68, 22.3], [5.32, 3.13, 22.28], [1.6, 6.97, 22.48], [0.13, 2.81, 22.5], [2.61, 9.15, 22.5], [9.51, 0.61, 22.54], [-0.86, 4.28, 22.55], [2.59, 5.5, 22.54], [7.39, 1.36, 22.98], [4.72, 8.4, 23.02], [2.59, 2.27, 23.17], [-0.88, 7.54, 23.18], [6.06, 4.9, 23.56], [2.57, 0.01, 23.57], [4.29, 2.49, 23.55], [-2.58, 7.34, 23.6], [4.68, 0.81, 23.91], [-2.95, 9.0, 24.08], [2.29, 4.97, 24.18], [-0.56, 4.8, 24.21], [0.89, 3.06, 24.71], [0.89, 6.76, 24.68], [4.31, 7.92, 24.67], [7.79, 1.8, 24.64], [9.48, 1.33, 24.75], [2.61, 8.45, 24.73], [7.48, 6.15, 24.85], [4.63, 3.63, 24.83], [4.67, 6.23, 25.01], [7.46, 3.48, 24.97], [0.17, 8.77, 25.64], [1.61, 1.08, 25.69], [-3.39, 9.76, 25.79], [8.63, 4.87, 25.72], [3.47, 4.93, 25.73], [5.07, 0.13, 25.53], [6.72, 0.95, 25.8], [5.35, 8.66, 25.9], [2.35, 3.56, 26.41], [-0.62, 6.31, 26.35], [-0.53, 3.6, 26.55], [2.32, 6.24, 26.45], [-2.52, 8.42, 26.9], [4.36, 1.42, 26.66], [6.17, 6.62, 26.76], [6.01, 3.12, 26.67], [2.66, 1.89, 26.92], [-0.8, 7.99, 26.95], [4.65, 4.79, 27.24], [7.43, 4.89, 27.14], [9.84, 0.74, 27.46], [4.29, 9.71, 27.55], [-0.86, 2.45, 27.86], [7.73, 2.14, 27.92], [-1.95, 7.62, 39.55], [-1.37, 4.77, 38.65], [0.4, 7.27, 38.32], [6.42, 4.78, 37.08], [-2.31, 7.11, 36.94], [0.34, 7.18, 35.53], [-1.41, 4.71, 35.62], [-2.26, 7.18, 34.1], [6.39, 4.74, 34.1], [-1.34, 4.79, 32.63], [0.39, 7.15, 32.53], [6.23, 4.68, 31.41], [-2.09, 7.22, 31.21], [0.84, 5.17, 27.84], [-0.93, 4.33, 29.81], [7.31, 5.73, 29.25], [1.51, 5.17, 39.55], [2.09, 2.33, 38.65], [3.86, 4.83, 38.32], [-0.5, 2.34, 37.08], [1.15, 4.67, 36.94], [3.79, 4.74, 35.53], [2.05, 2.27, 35.62], [1.2, 4.74, 34.1], [-0.53, 2.29, 34.1], [2.0, 2.3, 32.5], [3.74, 4.77, 32.63], [-0.6, 2.07, 31.24], [1.36, 4.88, 31.17], [4.0, 4.82, 29.47], [3.54, 1.03, 29.07], [1.38, 2.64, 29.38], [8.43, 0.28, 39.55], [5.55, 7.22, 38.65], [-3.06, 9.72, 38.32], [2.96, 7.23, 37.08], [4.61, 9.56, 36.94], [-3.12, 9.63, 35.53], [5.51, 7.16, 35.62], [4.66, 9.63, 34.1], [2.93, 7.18, 34.1], [5.54, 7.22, 32.55], [-3.12, 9.58, 32.57], [2.89, 7.13, 31.1], [4.71, 9.68, 31.19], [-2.73, 9.37, 29.25], [5.26, 7.56, 29.55], [2.76, 7.37, 28.3], [4.97, 2.73, 39.55], [2.09, 9.66, 38.65], [7.32, 2.38, 38.32], [-0.5, 9.67, 37.08], [4.61, 2.22, 36.94], [7.25, 2.29, 35.53], [2.05, 9.61, 35.62], [4.66, 2.29, 34.1], [-0.53, 9.63, 34.1], [2.05, 9.56, 32.65], [7.26, 2.28, 32.79], [-0.55, 9.56, 31.34], [4.58, 2.34, 31.27], [7.11, 2.39, 30.08], [2.29, 9.51, 29.79], [0.09, 7.84, 29.31]], "relaxed_positions_A": [[2.89, 2.3, 6.53], [6.27, 4.74, 6.89], [4.39, 2.21, 7.3], [6.03, 1.92, 6.63], [2.37, 5.06, 7.31], [-0.4, 4.88, 7.24], [1.13, 3.18, 7.4], [0.95, 6.58, 7.73], [4.17, 7.96, 7.93], [7.53, 1.71, 7.62], [9.15, 1.07, 7.53], [2.61, 8.51, 7.64], [7.46, 6.0, 7.98], [4.8, 3.78, 8.06], [4.73, 6.34, 7.87], [7.62, 3.45, 8.07], [0.26, 8.62, 8.6], [1.24, 1.22, 8.61], [10.16, 0.24, 8.82], [-1.57, 4.86, 8.66], [3.47, 4.93, 8.74], [1.76, 9.61, 8.86], [6.73, 1.01, 9.08], [5.3, 8.72, 8.99], [2.34, 3.56, 9.43], [-0.52, 6.25, 9.49], [-0.54, 3.62, 9.62], [2.37, 6.26, 9.59], [-2.57, 8.49, 9.68], [4.19, 1.4, 9.09], [6.21, 6.73, 9.72], [6.19, 3.14, 9.88], [2.49, 1.82, 9.65], [-0.86, 7.96, 9.75], [4.67, 4.9, 10.3], [7.5, 4.93, 10.33], [2.14, 9.02, 10.55], [9.82, 0.8, 10.53], [0.88, 4.87, 10.84], [7.76, 0.02, 10.97], [2.6, 7.35, 10.94], [9.49, 2.49, 10.89], [4.29, 7.56, 11.35], [7.8, 2.3, 11.36], [-0.49, 8.42, 11.47], [2.28, 1.38, 11.38], [4.28, 0.58, 11.98], [-2.61, 9.16, 11.9], [7.79, 5.51, 11.95], [4.31, 4.3, 11.91], [5.27, 2.79, 11.94], [6.8, 6.98, 11.97], [0.14, 3.12, 12.17], [1.59, 6.66, 12.17], [-0.89, 5.78, 12.32], [2.62, 4.0, 12.32], [5.65, 9.19, 12.84], [6.45, 0.59, 12.84], [6.92, 2.45, 13.01], [1.73, 2.45, 13.01], [5.19, 7.34, 13.01], [0.0, 7.34, 13.01], [4.72, 5.48, 13.17], [7.38, 4.3, 13.17], [0.89, 8.89, 13.69], [0.84, 0.89, 13.69], [3.32, 1.77, 13.84], [-1.59, 8.01, 13.84], [8.51, 2.06, 14.01], [3.6, 7.72, 14.01], [-0.86, 4.28, 14.06], [2.59, 5.5, 14.06], [2.59, 9.17, 14.06], [9.51, 0.61, 14.06], [0.47, 6.26, 14.53], [1.26, 3.52, 14.53], [6.08, 7.16, 14.69], [6.02, 2.62, 14.69], [2.59, 0.0, 15.12], [6.05, 4.89, 15.12], [7.78, 7.34, 15.12], [4.32, 2.45, 15.12], [8.18, 5.67, 15.55], [3.92, 4.11, 15.55], [9.21, 0.08, 15.72], [2.9, 9.7, 15.72], [4.32, 7.95, 16.18], [7.78, 1.83, 16.18], [0.86, 3.06, 16.18], [0.86, 6.72, 16.18], [2.57, 6.26, 16.24], [-0.84, 3.52, 16.24], [4.02, 1.28, 16.41], [-2.29, 8.51, 16.41], [1.17, 1.36, 16.55], [0.56, 8.42, 16.55], [7.05, 3.83, 17.07], [5.05, 5.95, 17.07], [3.46, 4.89, 17.24], [5.19, 0.0, 17.24], [0.0, 0.0, 17.24], [-1.73, 4.89, 17.24], [-0.14, 5.95, 17.41], [1.87, 3.83, 17.41], [5.75, 8.42, 17.93], [6.35, 1.36, 17.93], [2.9, 8.51, 18.07], [9.21, 1.28, 18.07], [4.35, 3.52, 18.24], [7.75, 6.26, 18.24], [2.59, 1.83, 18.3], [-0.86, 7.95, 18.3], [6.05, 6.72, 18.3], [6.05, 3.06, 18.3], [-2.29, 9.7, 18.76], [4.02, 0.08, 18.76], [-1.26, 4.11, 18.93], [2.99, 5.67, 18.93], [4.32, 9.78, 19.36], [0.86, 4.89, 19.36], [-0.86, 2.45, 19.36], [2.59, 7.34, 19.36], [0.84, 2.62, 19.79], [0.89, 7.16, 19.79], [6.45, 3.52, 19.96], [5.65, 6.26, 19.96], [7.78, 5.5, 20.42], [4.32, 4.28, 20.42], [4.32, 0.61, 20.42], [-2.59, 9.17, 20.42], [-1.59, 7.72, 20.48], [3.32, 2.06, 20.48], [3.6, 8.01, 20.64], [8.51, 1.77, 20.64], [6.02, 0.89, 20.79], [6.08, 8.89, 20.79], [2.2, 4.3, 21.31], [-0.47, 5.48, 21.31], [0.0, 7.34, 21.48], [5.19, 7.34, 21.48], [1.73, 2.45, 21.48], [6.92, 2.45, 21.48], [1.26, 0.59, 21.64], [0.47, 9.19, 21.64], [7.81, 4.0, 22.16], [4.29, 5.79, 22.16], [6.79, 6.68, 22.3], [5.32, 3.13, 22.28], [1.6, 6.97, 22.48], [0.13, 2.81, 22.5], [2.61, 9.15, 22.51], [9.52, 0.61, 22.55], [-0.86, 4.27, 22.55], [2.59, 5.5, 22.54], [7.39, 1.36, 22.98], [4.72, 8.4, 23.02], [2.59, 2.27, 23.17], [-0.88, 7.54, 23.17], [6.06, 4.9, 23.57], [2.57, 0.01, 23.58], [4.29, 2.49, 23.55], [-2.58, 7.34, 23.6], [4.69, 0.81, 23.89], [-2.96, 9.0, 24.09], [2.29, 4.98, 24.19], [-0.56, 4.8, 24.21], [0.9, 3.06, 24.72], [0.88, 6.76, 24.69], [4.31, 7.92, 24.67], [7.79, 1.8, 24.64], [9.48, 1.33, 24.75], [2.61, 8.46, 24.74], [7.48, 6.15, 24.85], [4.63, 3.64, 24.83], [4.67, 6.24, 25.02], [7.46, 3.49, 24.97], [0.17, 8.77, 25.64], [1.61, 1.08, 25.68], [-3.39, 9.77, 25.8], [8.63, 4.87, 25.71], [3.47, 4.92, 25.73], [5.07, 0.14, 25.52], [6.72, 0.96, 25.79], [5.36, 8.67, 25.9], [2.36, 3.56, 26.41], [-0.64, 6.32, 26.35], [-0.54, 3.6, 26.55], [2.31, 6.22, 26.48], [-2.53, 8.43, 26.91], [4.37, 1.44, 26.61], [6.18, 6.62, 26.77], [6.0, 3.11, 26.67], [2.67, 1.87, 26.95], [-0.79, 8.01, 26.98], [4.64, 4.8, 27.26], [7.43, 4.9, 27.13], [9.83, 0.74, 27.46], [4.27, 9.72, 27.53], [-0.85, 2.46, 27.88], [7.73, 2.15, 27.93], [-1.93, 7.62, 39.57], [-1.35, 4.77, 38.67], [0.41, 7.27, 38.34], [6.44, 4.78, 37.1], [-2.29, 7.11, 36.97], [0.35, 7.18, 35.56], [-1.39, 4.71, 35.64], [-2.24, 7.18, 34.13], [6.4, 4.74, 34.13], [-1.33, 4.78, 32.67], [0.4, 7.15, 32.56], [6.24, 4.68, 31.43], [-2.08, 7.18, 31.2], [0.82, 5.17, 27.83], [-0.92, 4.29, 29.84], [7.31, 5.67, 29.24], [1.52, 5.17, 39.57], [2.11, 2.33, 38.67], [3.87, 4.83, 38.34], [-0.48, 2.34, 37.1], [1.17, 4.67, 36.97], [3.81, 4.74, 35.56], [2.06, 2.27, 35.64], [1.21, 4.74, 34.13], [-0.51, 2.29, 34.13], [2.01, 2.3, 32.53], [3.74, 4.77, 32.63], [-0.61, 2.03, 31.27], [1.37, 4.92, 31.17], [3.98, 4.82, 29.48], [3.47, 1.01, 29.14], [1.33, 2.62, 29.39], [8.44, 0.28, 39.57], [5.57, 7.22, 38.67], [-3.04, 9.72, 38.34], [2.98, 7.23, 37.1], [4.63, 9.56, 36.97], [-3.11, 9.63, 35.56], [5.52, 7.16, 35.64], [4.67, 9.63, 34.13], [2.94, 7.18, 34.13], [5.53, 7.21, 32.6], [-3.1, 9.55, 32.58], [2.88, 7.17, 31.09], [4.69, 9.65, 31.2], [-2.75, 9.39, 29.27], [5.26, 7.55, 29.55], [2.75, 7.42, 28.31], [4.98, 2.73, 39.57], [2.11, 9.66, 38.67], [7.33, 2.38, 38.34], [-0.48, 9.67, 37.1], [4.63, 2.22, 36.97], [7.27, 2.29, 35.56], [2.06, 9.61, 35.64], [4.67, 2.29, 34.13], [-0.51, 9.63, 34.13], [2.06, 9.57, 32.69], [7.27, 2.28, 32.82], [-0.56, 9.5, 31.38], [4.59, 2.35, 31.29], [7.11, 2.4, 30.09], [2.26, 9.55, 29.78], [0.09, 7.83, 29.32]], "largest_force_eV_per_A": 0.047}, "notes_on_the_results": {"warnings": ["Y₃Al₅O₁₂'s bare levels, and so the dipole, are those of its partly filled plane, and may be far from a real surface's. So may the line-up, where the crystals hardly bond.", "The joined cell has rearranged, moving an atom of La in LaPd₃ by 2.8 Å, and another search could end elsewhere.", "Alone, the slab of Y₃Al₅O₁₂ has rearranged, moving an atom of O by 2.8 Å. Its bare levels are that slab's, and the work is measured against it.", "The method joins the film to the table's slab again only where under 0.5 J/m² of work is left, so this joined cell is the search's own, and may not be the lowest. A lower one would have a higher work, and could have another line-up and dipole.", "The comparison with measurements had each search's own bare slabs and joined cell, so it doesn't test a work that is found this way."], "why_null": "Values of electron_barrier_eV, hole_barrier_eV, work_of_separation_J_per_m2, shortest_distance_across_A, interface_dipole_eV, other_endings and bonding that aren't known to be sound are left out."}, "run_times": ["structure search with the learned potential PET-MAD and D3 (264 atoms): 824 s on 16 vCPUs (Intel Xeon).", "r²SCAN+rVV10 potentials and edges of a bulk crystal in our DFT code (80 atoms): 13 s on 16 vCPUs (AMD EPYC).", "HSE06 band edges of a bulk crystal in our DFT code (80 atoms): 28 s on 60 vCPUs (AMD EPYC).", "r²SCAN+rVV10 relaxation of a slab in our DFT code, 5 runs (64 to 264 atoms): 54 to 1,250 s each on 16 vCPUs (AMD EPYC, Intel Xeon).", "r²SCAN+rVV10 single point of a slab in our DFT code, 2 runs (264 atoms): 606 to 848 s each on 60 vCPUs (AMD EPYC, Intel Xeon).", "r²SCAN+rVV10 single point of a slab in our DFT code, 3 runs (64 to 200 atoms): 74 to 338 s each on 16 vCPUs (Intel Xeon).", "r²SCAN+rVV10 single point of the table's slab in our DFT code (200 atoms): 424 s on 16 vCPUs (Intel Xeon).", "HSE06 band edges of Y₃Al₅O₁₂, at listed points and over the zone, in our DFT code (80 atoms): 61 s on 16 vCPUs (AMD EPYC)."]}